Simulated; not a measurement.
{"formula": "CaCu4Si2", "space_group": "Cmmm", "property": "Bader charges", "method": {"name": "r²SCAN, with Bader's analysis of the density", "program": "our DFT code", "known_error": "In our tests on over 100 crystals, our DFT code's and VASP's mean charges of an element differed by 0.01 e in the median, and by about 0.3 e at most, in perchlorates, where our DFT code's match a calculation with all the electrons."}, "notes": ["A Bader charge is not an oxidation state: in a salt it's usually smaller, and in an alloy it also counts how the atoms share the space.", "Our own script averages the atoms' charges, and gives any maximum of the density on a bond between two like atoms of a non-metal or metalloid to those atoms.", "Electrons between the atoms, as in an electride, count as an atom's unless the density has a maximum there."], "values": {"mean_charges_e": {"Ca": 1.38, "Cu": -0.19, "Si": -0.32}, "mean_basin_volumes_Å3": {"Ca": 12.8, "Cu": 13.8, "Si": 17.8}}, "structure": {"cell": {"a": 4.04, "b": 12.61, "c": 4.061}, "sites": [["Ca", "2a", 0, 0, 0], ["Cu", "4i", 0, 0.3114, 0], ["Cu", "4j", 0, 0.1905, 0.5], ["Si", "4j", 0, 0.4038, 0.5]], "relaxed_in": "r²SCAN", "starting_structure": "a guess, made by putting other elements into a known structure and scaling its cell"}, "ground_state": {"method": "r²SCAN", "program": "our DFT code", "energy_above_hull_meV_per_atom": 32, "magnetic_order": "none"}, "run_times": {"this_property": ["Our DFT code, r²SCAN single point with Bader charges (7 atoms, 864 k-points): 16 s on 4 vCPUs (AMD EPYC)."]}}